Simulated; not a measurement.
{"series": "Wet etching by HF₂⁻, with 6 further water molecules: Si–OSiH₃, with OH or CH₃ on the centre", "what_changes": "the number of CH₃ groups on the centre", "about": "These values are gathered from the members' own records, and the series may have further members that aren't given here. A pair of members is compared in the methods that have both. The methods disagree on it if two put it in opposite orders, each by more than any stated margin, and it's otherwise too close to tell if one is within that margin. Signs are counted likewise. A percentage is null where the mean size is within the margin. Agreement between methods doesn't show that they're right.", "quantities": [{"quantity": "the free-energy barrier at 25 °C, in kJ/mol, as the largest rise from the separate reactants, their complex or an intermediate", "methods_and_checks": ["Each cluster is a free molecule, whose name gives the bond that breaks after a dash, or as atoms 1 and 2 of its SMILES, and one step's rate isn't a film's etch rate. The functionals' values are def2-TZVPD single points by PySCF 2.15.1, in SMD water unless another continuum is named, on B3LYP-D4's structures, which a learned potential proposed, and with B3LYP-D4's vibrations. Any CCSD(T) is Psi4 1.11's DLPNO, with MP2's correction to the basis limit and ωB97M-V's solvation. The separate reactants are the cluster alone, and the etchant with its waters, each at 1 mol/L but for water, which is pure. Every method's barrier is along the path whose top is the lowest found by ωB97M-V, though it may start from a minimum beside that path, and every method's highest free energy is on that same path, which needn't be the lowest by the other methods. These calculations missed their check against measurements. ωB97M-V's barriers are 13 kJ/mol (17%) off on average for molecules in water, and order 49 of 53 clearly different pairs rightly, but its differences are about as far off as the measured ones are large. Against films' etch rates it's 27 kJ/mol (30%) off for Si, Ge and their compounds, and 44 (54%) too low for metals' oxides. It orders only 24 of 35 clear pairs of films rightly, and wrongly makes nitride faster than silica in dilute HF, and Ge slower than Si in H₂O₂."], "members": [{"member": "Si(OH)₃–OSiH₃", "note": "Associative.", "ωB97M-V": 56.1, "PBE0-D3(BJ)": 54.6, "r²SCAN-D4": 45.8, "LC-ωPBE-D3(BJ)": 58.1, "ωB97M-V in C-PCM": 60.8}, {"member": "Si(CH₃)(OH)₂–OSiH₃", "note": "Associative.", "ωB97M-V": 65.4, "PBE0-D3(BJ)": 62.3, "r²SCAN-D4": 58.2, "LC-ωPBE-D3(BJ)": 63.4, "ωB97M-V in C-PCM": 69.0}], "agreement": {"margin": 4.0, "all methods": {"on_each_member's_sign": {"agree": 2, "disagree": 0}, "on_each_pair's_order": {"agree": 1, "disagree": 0}}, "PBE0-D3(BJ) against ωB97M-V": {"on_each_member's_sign": {"agree": 2, "disagree": 0}, "on_each_pair's_order": {"agree": 1, "disagree": 0}, "mean_difference": -2.3, "mean_absolute_difference_as_percent_of_the_mean_size": 3.8, "mean_absolute_difference_in_changes_between_members_as_percent_of_their_mean_size": 17.2}, "r²SCAN-D4 against ωB97M-V": {"on_each_member's_sign": {"agree": 2, "disagree": 0}, "on_each_pair's_order": {"agree": 1, "disagree": 0}, "mean_difference": -8.75, "mean_absolute_difference_as_percent_of_the_mean_size": 14.4, "mean_absolute_difference_in_changes_between_members_as_percent_of_their_mean_size": 33.3}, "LC-ωPBE-D3(BJ) against ωB97M-V": {"on_each_member's_sign": {"agree": 2, "disagree": 0}, "on_each_pair's_order": {"agree": 1, "disagree": 0}, "mean_difference": 0.0, "mean_absolute_difference_as_percent_of_the_mean_size": 3.3, "mean_absolute_difference_in_changes_between_members_as_percent_of_their_mean_size": 43.0}, "ωB97M-V in C-PCM against ωB97M-V": {"on_each_member's_sign": {"agree": 2, "disagree": 0}, "on_each_pair's_order": {"agree": 1, "disagree": 0}, "mean_difference": 4.15, "mean_absolute_difference_as_percent_of_the_mean_size": 6.8, "mean_absolute_difference_in_changes_between_members_as_percent_of_their_mean_size": 11.8}}}, {"quantity": "the path's highest free energy above the separate reactants at 25 °C, in kJ/mol", "methods_and_checks": ["Each cluster is a free molecule, whose name gives the bond that breaks after a dash, or as atoms 1 and 2 of its SMILES, and one step's rate isn't a film's etch rate. The functionals' values are def2-TZVPD single points by PySCF 2.15.1, in SMD water unless another continuum is named, on B3LYP-D4's structures, which a learned potential proposed, and with B3LYP-D4's vibrations. Any CCSD(T) is Psi4 1.11's DLPNO, with MP2's correction to the basis limit and ωB97M-V's solvation. The separate reactants are the cluster alone, and the etchant with its waters, each at 1 mol/L but for water, which is pure. Every method's barrier is along the path whose top is the lowest found by ωB97M-V, though it may start from a minimum beside that path, and every method's highest free energy is on that same path, which needn't be the lowest by the other methods. These calculations missed their check against measurements. ωB97M-V's barriers are 13 kJ/mol (17%) off on average for molecules in water, and order 49 of 53 clearly different pairs rightly, but its differences are about as far off as the measured ones are large. Against films' etch rates it's 27 kJ/mol (30%) off for Si, Ge and their compounds, and 44 (54%) too low for metals' oxides. It orders only 24 of 35 clear pairs of films rightly, and wrongly makes nitride faster than silica in dilute HF, and Ge slower than Si in H₂O₂."], "members": [{"member": "Si(OH)₃–OSiH₃", "ωB97M-V": 56.1, "PBE0-D3(BJ)": 54.6, "r²SCAN-D4": 45.8, "LC-ωPBE-D3(BJ)": 58.1, "ωB97M-V in C-PCM": 60.8}, {"member": "Si(CH₃)(OH)₂–OSiH₃", "ωB97M-V": 65.4, "PBE0-D3(BJ)": 62.3, "r²SCAN-D4": 58.2, "LC-ωPBE-D3(BJ)": 63.4, "ωB97M-V in C-PCM": 69.0}], "agreement": {"margin": 4.0, "all methods": {"on_each_member's_sign": {"agree": 2, "disagree": 0}, "on_each_pair's_order": {"agree": 1, "disagree": 0}}, "PBE0-D3(BJ) against ωB97M-V": {"on_each_member's_sign": {"agree": 2, "disagree": 0}, "on_each_pair's_order": {"agree": 1, "disagree": 0}, "mean_difference": -2.3, "mean_absolute_difference_as_percent_of_the_mean_size": 3.8, "mean_absolute_difference_in_changes_between_members_as_percent_of_their_mean_size": 17.2}, "r²SCAN-D4 against ωB97M-V": {"on_each_member's_sign": {"agree": 2, "disagree": 0}, "on_each_pair's_order": {"agree": 1, "disagree": 0}, "mean_difference": -8.75, "mean_absolute_difference_as_percent_of_the_mean_size": 14.4, "mean_absolute_difference_in_changes_between_members_as_percent_of_their_mean_size": 33.3}, "LC-ωPBE-D3(BJ) against ωB97M-V": {"on_each_member's_sign": {"agree": 2, "disagree": 0}, "on_each_pair's_order": {"agree": 1, "disagree": 0}, "mean_difference": 0.0, "mean_absolute_difference_as_percent_of_the_mean_size": 3.3, "mean_absolute_difference_in_changes_between_members_as_percent_of_their_mean_size": 43.0}, "ωB97M-V in C-PCM against ωB97M-V": {"on_each_member's_sign": {"agree": 2, "disagree": 0}, "on_each_pair's_order": {"agree": 1, "disagree": 0}, "mean_difference": 4.15, "mean_absolute_difference_as_percent_of_the_mean_size": 6.8, "mean_absolute_difference_in_changes_between_members_as_percent_of_their_mean_size": 11.8}}}]}